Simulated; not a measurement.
{"formula": "K8CaPo6", "space_group": "I-42m", "property": "relaxed structure and formation energy", "method": {"name": "r²SCAN+rVV10", "program": "our DFT code", "known_error": "On compounds with a large volume per atom in our tests, it missed measured formation enthalpies by 0.06 eV per atom and volumes by 1.7% on average."}, "notes": ["A learned potential took the relaxation's first steps, and DFT finished it. No distortion of lower symmetry was looked for, except any that an order of spins or orbitals brings, so the crystal may be unstable against one.", "The values with spin–orbit coupling rest on a further run, with no atom moved. All the others leave it out. In our tests on six compounds, our DFT code and VASP differed by 0.01 eV per atom on average in the coupling's effect on the formation energy.", "The hull is built from a list of measured and predicted phases of these elements, in the same method. Most of those were relaxed by a learned potential and then loosely by DFT, which in a few left the potential's cell as it was.", "Without spin–orbit coupling, which lowers free atoms of Tl, Pb, Bi and Po, the cohesive energy is too high.", "The density takes Po's mass number as 209.", "A label such as Po1 counts that element's sites, in the structure's order.", "The formation energy is relative to bcc K, fcc Ca and simple cubic Po.", "Our list of phases has no other structure of this formula, so none was compared.", "Nearly all the compounds of Po from which the hull is built are copies of like elements' compounds, so a missing competing phase is likelier than usual.", "Polonium has no stable isotope, so this crystal is radioactive."], "structure": {"cell": {"a": 13.596, "c": 6.381}, "sites": [["K", "16j", 0.0886, 0.2754, 0.2627], ["Ca", "2a", 0, 0, 0], ["Po", "4c", 0, 0.5, 0], ["Po", "8i", 0.1482, 0.1482, 0.7709]], "relaxed_in": "r²SCAN+rVV10", "before_relaxation": {"source": "a guess, made by putting other elements into another crystal's structure, with its cell estimated from like compounds, by learned potentials and a fit to DFT's volumes", "space_group": "I-42m", "cell": {"a": 13.698, "c": 6.423}, "sites": [["K", "16j", 0.0875, 0.2758, 0.2685], ["Ca", "2a", 0, 0, 0], ["Po", "4c", 0, 0.5, 0], ["Po", "8i", 0.1495, 0.1495, 0.7806]]}}, "values": {"formation_energy_eV_per_atom": -1.102, "energy_above_hull_meV_per_atom": 8, "cohesive_energy_eV_per_atom": 2.72, "band_gap_eV": 0.0, "states_at_fermi_level_per_eV_per_atom": null, "unenhanced_sommerfeld_coefficient_mJ_per_K2_per_mol_of_atoms": null, "density_g_per_cm3": 4.52, "volume_Å3_per_atom": 39.32, "magnetic_order": "none", "formation_energy_with_spin_orbit_eV_per_atom": -1.029, "band_gap_with_spin_orbit_eV": 0.0, "states_at_fermi_level_with_spin_orbit_per_eV_per_atom": null, "dimensions_of_bonding": 3, "is_polar": false, "nearest_neighbours_Å": {"Po–Po": 3.19, "Ca–Po": 3.2, "K–K": 3.59}, "neighbours": {"K": "5 K at 3.59 to 4.13 Å, 6 Po at 3.61 to 3.76 Å and 1 Ca at 4.28 Å", "Ca": "4 Po at 3.20 Å and 8 K at 4.28 Å", "Po1": "2 Po at 3.19 Å (180° apart) and 8 K (4 at 3.61 and 4 at 3.69 Å)", "Po2": "1 Ca at 3.20 Å and 8 K at 3.66 to 3.76 Å"}, "lowest_mixture_of_other_formulas": [{"formula": "K5Po3", "space_group": "I4/mcm", "share_of_atoms": 0.8, "formation_energy_eV_per_atom": -1.041, "structure_is_by_analogy": true}, {"formula": "CaPo", "space_group": "Fm-3m", "share_of_atoms": 0.133, "formation_energy_eV_per_atom": -1.632, "structure_is_by_analogy": true}, {"formula": "KPo", "space_group": "Pbam", "share_of_atoms": 0.067, "formation_energy_eV_per_atom": -0.887, "structure_is_by_analogy": true}], "energy_above_that_mixture_meV_per_atom": 8}, "notes_on_the_results": {"notes": ["The relaxed crystal is itself among the listed phases, one built by analogy with a form of K₈CaTe₆.", "No moments survive from a start with parallel spins.", "With spin–orbit coupling it has no gap, as the last band that the electrons could fill and the next overlap by at least 0.13 eV. Without it there is none, as they overlap by at least 0.06 eV. The two overlaps come from different k-points, so a change in them needn't all be the coupling's.", "No value is given for the states at the Fermi level or the Sommerfeld coefficient, since the states vary too steeply with energy there for an average to describe them."]}, "run_times": {"relaxation_and_ground_state": ["The learned potential PET-MAD, first guess at the structure, which DFT may not use (15 atoms): 14 s on 4 vCPUs (Intel Xeon).", "Our DFT code, r²SCAN+rVV10 single point, 3 runs (15 atoms, 24 k-points): from 59 s (light settings) to 3.0 min (spin-polarised) on 4 vCPUs (Intel Xeon), summing to 5.8 min.", "Our DFT code, r²SCAN+rVV10 relaxation, 3 runs (15 atoms): from 1.8 min (81 k-points, 5 steps) to 3.7 min (81 k-points, 9 steps) on 16 vCPUs (Intel Xeon), summing to 8.2 min.", "Our DFT code, r²SCAN+rVV10 single point with band energies (15 atoms, 81 k-points, bands at 67 k-points): 79 s on 16 vCPUs (Intel Xeon).", "Our DFT code, r²SCAN+rVV10 single point with density of states (15 atoms, 45 k-points, 360-point k-mesh for the density of states): 88 s on 16 vCPUs (Intel Xeon).", "Our DFT code, r²SCAN+rVV10+SOC single point with density of states (15 atoms, 45 k-points, 360-point k-mesh for the density of states): 6.3 min on 16 vCPUs (Intel Xeon).", "Our DFT code, r²SCAN+rVV10+SOC single point with band energies (15 atoms, 45 k-points, bands at 10 k-points): 2.9 min on 16 vCPUs (Intel Xeon).", "Together these used 5.8 vCPU-hours."]}}